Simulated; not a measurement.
{"reaction": "PtF6 + SiH2Cl2 → PtClF5 + SiH2ClF", "what": "Exchange of ligands in the gas: F on Pt changes places with Cl on the Si of SiH2Cl2.", "about": "One reaction of two uncharged molecules in the gas. The first is a precursor for atomic layer or chemical vapour deposition, a fragment of one or the product of its earlier exchanges, and the other a co-reactant, etchant, by-product or radical that it may meet. Such reactions run where doses overlap, and are only analogues of those on a surface. The reaction was listed by rule, so the same pair may react faster in another way, and its molecules may never have been made. Each is taken as a monomer, though some, such as BH3 and many of Al's, dimerise. Formulas show which atoms are joined, and no multiple bonds.", "method": {"program": "PySCF 2.15.1, in Gaussian basis sets with density fitting. Elements beyond Kr have scalar-relativistic core potentials, and lighter ones no relativity.", "search": "The learned potential OrbMol-v2 searched each molecule's shapes, conformers and spins. It sought the path from random guesses with the bonds half made, and by drawing the free molecules together, and followed each saddle down on both sides. Isomers of one complex are taken to interconvert freely.", "structures": "The lowest few forms of each molecule and the lowest path's saddles were relaxed in ωB97X-D3(BJ), in def2-TZVP with def2-SVP on C and H. So were that path's intermediates, and the reactants' complex and the deepest one where the potential binds them by over 34 kJ/mol, in one whole spin. That functional also gave the harmonic vibrations (by finite differences), the dipoles, the Mayer bond orders and the Hirshfeld charges, whose free atoms are spherical, spin-restricted Hartree–Fock ones.", "energies": "Single points on those structures in def2-TZVPD, with no counterpoise correction. ωB97M-V is the main method, and each molecule has the spin that is lowest in it. Open shells are unrestricted, and so is a singlet saddle, pair's complex or molecule with a partly filled d shell, where ωB97X-D3(BJ) finds that lower. Those states were tested for stability only in that functional, from which the others start. The d⁰ molecules of Cr, Ru and Os were tested too, unless a doubt says otherwise, but are taken as open shells only where all four functionals prefer that by 8 kJ/mol or more, since exact exchange favours it. Other singlet molecules are restricted and untested. r²SCAN has no exact exchange, and usually puts barriers too low. Spin–orbit coupling is left out, but for the levels of free O, OH and halogen atoms, which are from separate first-order PBE0 runs in our DFT code.", "CCSD(T)": "On restricted Hartree–Fock orbitals with a frozen core, in def2-TZVPP, plus MP2's change on going to def2-QZVPP. It isn't extrapolated to a complete basis. Transition metals' outer s and p shells, and the d shells of Ga to Br and In to I, are correlated in these valence bases with no counterpoise correction, which overbinds their saddles and complexes (by up to 26 kJ/mol, or 39%, in a few tests in MP2).", "thermal_terms": "Ideal gases at 1 bar, of rigid rotors with unscaled harmonic vibrations, each in one conformer. The entropy of modes under about 100 cm⁻¹ is damped by Grimme's formula. All the methods share these terms.", "rates": "Transition-state theory from the free reactants over each saddle, with Eckart's tunnelling. That is in series with their meeting, as hard spheres 5 Å across, and with the products' parting, by detailed balance with such a meeting (or for a single product, with its falling apart at kT/h). They're forward rates, in the limit of high pressure, with any complex in a steady state. An error of 10 kJ/mol changes one eightfold at 300 °C. The shared entropies' error can be tenfold too, and isn't in the spread."}, "known_errors": ["Against measurements on small molecules, ωB97M-V missed three of our five marks. Its reaction enthalpies are off by 7 kJ/mol on average (8%) in 27 cases with no transition metal, which passed, and by 20 (24%) in 14 with one, which missed. Its 16 rates of abstraction are off threefold on average, which passed. Its 12 other rates are off twentyfold, and their changes between like cases by 106%, which missed. The worst are its only two of transition metals: Ti(NMe2)4 with NH3 is ten million times too slow, for no known reason, and Fe(CO)4 with H2, which changes spin, 20,000 times too fast. Its 20 activation energies are off by 7 kJ/mol (42%), which missed. In that order CCSD(T), which lacks that Ti case, is off by 6%, 16%, elevenfold, eightfold and 21%. Four more cases have no calculated rate. Nearly all the rates are of silanes and germanes, and none is of Mo, W, Ru, Rh or Ir, nor of an exchange between centres, a silylation, an addition to an oxo or a transfer of O.", "In 47 random cases with a rate, most of them small, a separate search from other random starts gave one over ten times higher in 1 (2%), by 300,000 times, and over ten times lower in 2.", "DFT refines only the potential's lowest saddle for a stage, unless that fails. "], "molecules": {"PtF6": {"spin": "triplet", "other_spins_over_it_kJ_mol": {"singlet, as one determinant that mixes spins (⟨S²⟩ is 1.00 in ωB97M-V), so the pure spin's gap can be twice this": {"ωB97M-V": 18.5, "PW6B95-D3(BJ)": 15.6, "PBE0-D3(BJ)": 16.4, "r²SCAN-D4": 15.9}}, "reacting_bonds": ["Pt–F 1.82 Å, order 0.93"], "charges_e": ["Pt +1.05"], "dipole_D": 0.0, "symmetry_number": 24}, "SiH2Cl2": {"spin": "singlet", "reacting_bonds": ["Si–Cl 2.04 Å, order 1.18"], "charges_e": ["Si +0.35"], "dipole_D": 1.23, "symmetry_number": 2}, "PtClF5": {"spin": "triplet", "other_spins_over_it_kJ_mol": {"singlet, as one determinant that mixes spins (⟨S²⟩ is 1.00 in ωB97M-V), so the pure spin's gap can be twice this": {"ωB97M-V": 7.4, "PW6B95-D3(BJ)": 10.3, "PBE0-D3(BJ)": 11.7, "r²SCAN-D4": 12.8}}, "reacting_bonds": ["Pt–Cl 2.23 Å, order 0.96"], "charges_e": ["Pt +0.91"], "dipole_D": 4.29, "symmetry_number": 4}, "SiH2ClF": {"spin": "singlet", "reacting_bonds": ["Si–F 1.59 Å, order 1.11"], "charges_e": ["Si +0.44"], "dipole_D": 1.38, "symmetry_number": 1}}, "reaction_enthalpy_at_298_K_kJ_mol": {"ωB97M-V": -123.5, "PW6B95-D3(BJ)": -128.4, "PBE0-D3(BJ)": -119.5, "r²SCAN-D4": -116.1, "CCSD(T)": -129.2, "range": "13.1 kJ/mol, 11% of their mean size", "signs": "agree"}, "of_which_zero_point_kJ_mol": -0.8, "reaction_entropy_at_298_K_J_mol_K": 22.1, "ωB97M-V_reaction_free_energy_at_1_bar_kJ_mol": {"100 °C": -131.7, "200 °C": -133.9, "300 °C": -136.0, "400 °C": -138.2}, "paths": [{"whole_spin": "triplet", "tries": 192, "path": "The lowest that one search found. A lower one may exist.", "another_search": "Those tries were in two searches, of which the other gave a path that DFT didn't confirm whole.", "stages": [{"saddle_between": "the reactants' complex and an intermediate that of the reacting bonds has only the old Pt–F and the new Si–F, by descents in DFT", "imaginary_mode_cm-1": "145i", "enthalpy_over_the_free_reactants_at_298_K_kJ_mol": {"ωB97M-V": -82.6, "PW6B95-D3(BJ)": -70.0, "PBE0-D3(BJ)": -47.5, "r²SCAN-D4": -10.0, "range": "72.6 kJ/mol, 138% of their mean size", "signs": "agree"}, "of_which_zero_point_kJ_mol": 1.6, "entropy_at_298_K_J_mol_K": -143.6, "parting": ["Pt–F 2.09 Å, order 0.28", "Si–Cl 2.52 Å, order 0.47"], "forming": ["Pt–Cl 4.01 Å, order 0.00", "Si–F 1.71 Å, order 0.76"], "charge_on_the_first_reactants_atoms_e": -0.31, "spin_on_them": 1.0, "structure_Å": "Pt 0.00 0.00 0.00; F 1.62 -0.54 0.80; F 0.35 1.75 0.54; F -0.77 -0.39 1.90; F -1.64 0.52 -0.68; F 0.77 0.33 -1.66; F -0.33 -1.76 -0.48; Cl -0.03 -2.99 2.67; Si 0.25 -0.56 3.26; H -0.70 -0.73 4.36; H 0.87 0.77 3.16; Cl 1.95 -1.72 3.67"}, {"saddle_between": "an intermediate that of the reacting bonds has only the old Pt–F and the new Si–F and the products' complex, by descents in DFT", "imaginary_mode_cm-1": "122i", "enthalpy_over_the_free_reactants_at_298_K_kJ_mol": {"ωB97M-V": -72.5, "PW6B95-D3(BJ)": -51.5, "PBE0-D3(BJ)": -27.3, "r²SCAN-D4": 4.8, "range": "77.3 kJ/mol, 198% of their mean size", "signs": "differ"}, "of_which_zero_point_kJ_mol": -0.5, "entropy_at_298_K_J_mol_K": -126.2, "parting": ["Pt–F 2.55 Å, order 0.10", "Si–Cl 4.46 Å, order 0.00"], "forming": ["Pt–Cl 2.99 Å, order 0.20", "Si–F 1.64 Å, order 0.91"], "charge_on_the_first_reactants_atoms_e": -0.24, "spin_on_them": 1.06, "structure_Å": "Pt 0.00 0.00 0.00; F 0.37 -1.66 -0.79; F -0.38 1.62 0.87; F -1.82 -0.26 -0.30; F -0.49 1.88 -1.65; F 1.81 0.31 0.26; F -0.10 -0.86 1.63; Cl 0.98 -0.25 -2.81; Si -1.36 3.16 -1.13; H -2.54 2.65 -0.42; H -0.46 4.05 -0.38; Cl -1.95 4.10 -2.83"}], "lowest_complexes_found": [{"what": "the products' complex", "enthalpy_over_the_free_reactants_at_298_K_kJ_mol": {"ωB97M-V": -188.7, "PW6B95-D3(BJ)": -176.8, "PBE0-D3(BJ)": -165.9, "r²SCAN-D4": -131.5, "range": "57.2 kJ/mol, 35% of their mean size", "signs": "agree"}, "entropy_at_298_K_J_mol_K": -145.2, "parting": ["Pt–F 3.67 Å, order 0.00", "Si–Cl 2.26 Å, order 0.74"], "forming": ["Pt–Cl 2.32 Å, order 0.60", "Si–F 1.59 Å, order 1.21"], "other_bonds_between_the_two": ["F–Cl 4.20 Å, order 0.12", "F–Si 1.98 Å, order 0.46"], "charge_on_the_first_reactants_atoms_e": -0.3, "spin_on_them": 1.04}, {"what": "the reactants' complex", "enthalpy_over_the_free_reactants_at_298_K_kJ_mol": {"ωB97M-V": -119.9, "PW6B95-D3(BJ)": -103.4, "PBE0-D3(BJ)": -82.5, "r²SCAN-D4": -41.6, "range": "78.3 kJ/mol, 90% of their mean size", "signs": "agree"}, "entropy_at_298_K_J_mol_K": -127.8, "parting": ["Pt–F 2.09 Å, order 0.29", "Si–Cl 2.07 Å, order 1.05"], "forming": ["Pt–Cl 4.89 Å, order 0.00", "Si–F 1.71 Å, order 0.74"], "charge_on_the_first_reactants_atoms_e": -0.3, "spin_on_them": 1.0}]}], "rates": {"°C": [100, 200, 300, 400], "log10_rate_constant_cm3_per_molecule_and_s": {"ωB97M-V": [-9.6, -9.5, -9.5, -9.5], "PW6B95-D3(BJ)": [-9.6, -9.5, -9.5, -9.7], "PBE0-D3(BJ)": [-9.8, -10.3, -10.8, -11.1], "r²SCAN-D4": [-13.9, -13.8, -13.7, -13.7], "range": [4.3, 4.3, 4.2, 4.2]}, "ωB97M-V_log10_chance_per_collision": [0.0, 0.0, 0.0, 0.0], "ωB97M-V_limited_at_300_°C_by": "the reactants' meeting, so this is only a ceiling, and the need to line up can make the real rate far lower", "ωB97M-V_tunnelling_factor_at_the_highest_saddle": [1.0, 1.0, 1.0, 1.0]}, "doubts": ["An open 5d shell has strong spin–orbit coupling, which is left out, and can move these energies by tens of kJ/mol.", "Some of these results are doubtful; see the notes after them."], "notes_on_the_results": {"doubts": ["DFT didn't confirm the potential's lowest saddle for a stage of the triplet path, so the one given is from its next, which was up to 39 kJ/mol higher.", "Its highest saddle lies below the free reactants in electronic energy, where transition-state theory overstates the rate. No barrier was sought on the way into the complex before it."]}, "run_times": ["search over shapes, conformers and spins, with the learned potential OrbMol-v2, 4 runs (5 to 7 atoms): 13 to 32 s each on 4 vCPUs (AMD EPYC, Intel Xeon).", "ωB97X-D3(BJ) relaxations and vibrations, and single points in four functionals, in PySCF, 2 runs (7 atoms): 4,288 to 5,264 s each on 16 vCPUs (AMD EPYC).", "ωB97X-D3(BJ) relaxations and vibrations, and single points in four functionals, in PySCF, 2 runs (5 atoms): 51 to 66 s each on 4 vCPUs (AMD EPYC).", "search for a reaction's path, with the learned potential OrbMol-v2, 2 runs (12 atoms): 324 to 515 s each on 16 vCPUs (AMD EPYC).", "ωB97X-D3(BJ) saddle search and vibrations, and single points in four functionals, in PySCF, 4 runs (12 atoms): 4,312 to 16,987 s each on 16 vCPUs (AMD EPYC).", "ωB97X-D3(BJ) relaxation of a complex, its vibrations, and single points in four functionals, in PySCF, 4 runs (12 atoms): 3,051 to 4,721 s each on 16 vCPUs (AMD EPYC, Intel Xeon).", "ωB97X-D3(BJ) relaxation of a complex, in PySCF, 2 runs (12 atoms): 3,255 to 3,298 s each on 16 vCPUs (AMD EPYC, Intel Xeon).", "CCSD(T) in a triple-zeta basis, and MP2 in that and a quadruple-zeta one, in PySCF, 2 runs (7 atoms): 3,444 to 8,059 s each on 16 vCPUs (AMD EPYC).", "CCSD(T) in a triple-zeta basis, and MP2 in that and a quadruple-zeta one, in PySCF, 2 runs (5 atoms): 50 to 63 s each on 4 vCPUs (AMD EPYC)."]}